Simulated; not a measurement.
{"series": "Adsorption of the compounds MF3 on fluorinated bixbyite In₂O₃(111), with 3.4 bridging F per nm²", "what_changes": "the central atom M", "about": "These values are gathered from the members' own records, and the series may have further members that aren't given here. A pair of members is compared in the methods that have both. The methods disagree on it if two put it in opposite orders, each by more than any stated margin, and it's otherwise too close to tell if one is within that margin. Signs are counted likewise. A percentage is null where the mean size is within the margin. Agreement between methods doesn't show that they're right.", "quantities": [{"quantity": "adsorption energy, in eV", "methods_and_checks": ["Plane-wave PAW DFT, with one adsorbate in a periodic slab's cell. A learned potential proposed the poses, r²SCAN+rVV10 relaxed the best, and the other functionals took its lowest structure, which they relaxed again on metals and left as it was elsewhere, so another form may be lower in them. Each value is for the lowest structure found in which the adsorbate stays whole, counted from the clean slab and the free adsorbate, and is negative for binding. A member that reacted in every start, or in effect in its lowest structure, is missing. Reactions weren't searched for and no barrier was calculated, so a member with no remark on a lower product may be only metastable too. Members can also differ in their cell, as each one's coverage shows, and unlike surfaces in their slab's thickness and in how fully they're ended."], "members": [{"member": "BF3", "note": "0.6 per nm²; B bonded to the surface's O at 1.45 Å; its class is unchecked against measurements", "r²SCAN+rVV10": -1.88, "rev-vdW-DF2": -1.39, "RPBE-D3": -0.99, "HSE06-D3": -1.69, "ωB97M-V": -1.84}, {"member": "NF3", "note": "0.6 per nm²; N partly bonded to the surface's In at 2.73 Å; the search also met a lower product of a reaction, at -4.78 eV in r²SCAN+rVV10; its class is unchecked against measurements", "r²SCAN+rVV10": -0.44, "rev-vdW-DF2": -0.27, "RPBE-D3": -0.17, "HSE06-D3": -0.3, "ωB97M-V": -0.41}, {"member": "ClF3", "note": "0.6 per nm²; F bonded to the surface's In at 2.10 Å, with 1 Cl–F bond much stretched; the search also met a lower product of a reaction, at -2.93 eV in r²SCAN+rVV10; its class is unchecked against measurements; its own record has a doubt", "r²SCAN+rVV10": -1.5, "rev-vdW-DF2": -1.3, "RPBE-D3": -1.08, "HSE06-D3": -1.2, "ωB97M-V": -1.13}], "agreement": {"margin": 0.05, "all methods": {"on_each_member's_sign": {"agree": 3, "disagree": 0}, "on_each_pair's_order": {"agree": 2, "disagree": 1}}, "rev-vdW-DF2 against r²SCAN+rVV10": {"on_each_member's_sign": {"agree": 3, "disagree": 0}, "on_each_pair's_order": {"agree": 3, "disagree": 0}, "mean_difference": 0.287, "mean_absolute_difference_as_percent_of_the_mean_size": 22.5, "mean_absolute_difference_in_changes_between_members_as_percent_of_their_mean_size": 22.2}, "RPBE-D3 against r²SCAN+rVV10": {"on_each_member's_sign": {"agree": 3, "disagree": 0}, "on_each_pair's_order": {"agree": 2, "disagree": 1}, "mean_difference": 0.527, "mean_absolute_difference_as_percent_of_the_mean_size": 41.4, "mean_absolute_difference_in_changes_between_members_as_percent_of_their_mean_size": 43.1}, "HSE06-D3 against r²SCAN+rVV10": {"on_each_member's_sign": {"agree": 3, "disagree": 0}, "on_each_pair's_order": {"agree": 3, "disagree": 0}, "mean_difference": 0.21, "mean_absolute_difference_as_percent_of_the_mean_size": 16.5, "mean_absolute_difference_in_changes_between_members_as_percent_of_their_mean_size": 11.1}, "ωB97M-V against r²SCAN+rVV10": {"on_each_member's_sign": {"agree": 3, "disagree": 0}, "on_each_pair's_order": {"agree": 3, "disagree": 0}, "mean_difference": 0.147, "mean_absolute_difference_as_percent_of_the_mean_size": 11.5, "mean_absolute_difference_in_changes_between_members_as_percent_of_their_mean_size": 23.6}}}]}